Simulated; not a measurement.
{"material": "Pmc2₁ AlGaN₂(100) [wurtzite (11-20)] on P4/nmm WO₃(001)", "family": "junctions of semiconductors and insulators", "design": {"substrate": "WO3", "film": "AlGaN2", "fit": 1}, "method": "One abrupt interface between two stoichiometric slabs in vacuum, at 0 K, with the film strained to the substrate. Indices are on the axes of each space group's standard setting. Each crystal was relaxed beforehand in r²SCAN+rVV10 in VASP. The learned potential PET-MAD ranked its faces and endings, and with D3 chose the arrangement, and but for magnetic metals and some other magnets set the film's thinning and inner displacements and each slab's far face, which DFT holds as they are. r²SCAN+rVV10 in our DFT code (PAW, 480 eV, dipole correction) relaxed up to 6 Å on each side of the interface, and the same atoms of each slab alone, for up to three pairs of endings. The values are those of the pair with the highest work of separation less the cost of its two cuts, which is the potential's less what the bare slabs gain in DFT. Band edges are those of the unstrained bulk crystals in HSE06, plus any spin–orbit shift from r²SCAN in VASP, lined up by the atoms' potentials in each slab's middle, and followed to the interface along any field there.", "check_against_measurements": {"summary": "The valence offsets were compared with published measurements on 103 pairs, whatever face was measured, and the conduction offsets on 40, many of them derived from measured gaps. They were 0.91 and 0.93 eV off (root mean square). Half of the valence offsets were within 0.38 eV, but 19 missed by over 1 eV, and the worst by 3.9 eV. Sorted afterwards, those with a face that is said to be made neutral by a partly filled plane, or with a warning of a field, did no better than predicting no change, and those with a gap of over 6 eV were about 1.2 eV off. The work and the dipole are unchecked. About a fifth of the library was added after this comparison: most of its magnets, ordered alloys and semimetals, every crystal of over 24 atoms, and those with Pr, Nd or a noble gas.", "properties": {"valence offset": {"bar": "missed, with a mean error in a change of 0.92 eV, against a bar of 0.35 and 1.76 for predicting no change", "least_change_taken_as_resolved": "0.95 eV"}, "conduction offset": {"bar": "missed, with a mean error in a change of 0.70 eV, against a bar of 0.35 and 1.42 for predicting no change", "least_change_taken_as_resolved": "0.95 eV"}}}, "warnings": ["Under this face, AlGaN₂'s ordered cell has planes with unlike shares of Ga and Al, where a random alloy's are alike. So its bare levels and the values belong to this ordering and ending, and needn't be the alloy's.", "AlGaN₂ is a small ordered cell, which stands for a crystal whose mixed atoms are usually disordered. Its gap and band edges may differ from a random one's by a few tenths of an eV.", "Nothing tests how far the two crystals would react in time, or whether this interface could be grown. Other faces, endings or oxygen contents can give very different values."], "caution": "Some of these results are doubtful; see the notes after them.", "substrate": {"formula": "WO3", "space_group": "P4/nmm", "lattice_lengths_A": [5.302, 5.302, 3.92], "face": "(001)", "cells_in_the_ending": 1, "outer_planes_before_relaxing": "O, WO₄ at 2.0 Å, W at 2.3 Å (the cut goes through a plane of O₂, and leaves it partly filled, with O)", "on_the_relaxed_bare_face": "each element's outermost atom lies at a depth of 0.0 Å for O and 1.7 Å for W", "hse06_gap_eV": 1.66, "r2scan_rvv10_gap_without_spin_orbit_coupling_eV": 0.94, "spin_orbit_coupling_included": true, "bare_ionisation_energy_eV": 8.54, "bare_electron_affinity_eV": 6.88}, "film": {"formula": "AlGaN2", "space_group": "Pmc2_1", "lattice_lengths_A": [3.141, 5.435, 5.088], "face": "(100)", "cells_in_the_ending": 1, "outer_planes_before_relaxing": "Al₂N₂, Ga₂N₂ at 1.6 Å", "on_the_relaxed_bare_face": "each element's outermost atom lies at a depth of 0.0 Å for N, 0.2 Å for Al and 1.5 Å for Ga", "note": "The lattice lengths are the unstrained crystal's, and the bare levels the strained film's.", "hse06_gap_eV": 4.39, "r2scan_rvv10_gap_without_spin_orbit_coupling_eV": 3.55, "spin_orbit_coupling_included": true, "bare_ionisation_energy_eV": 6.74, "bare_electron_affinity_eV": 2.35}, "fit": "1 cell of AlGaN₂(100) on 1 of WO₃(001), with [010] along [100], in 28.1 Å² and 96 atoms; the film is strained by +4.2% and −2.4% in the plane and +0.0% along its normal", "values": {"valence_offset_eV": 1.53, "conduction_offset_eV": 4.26, "work_of_separation_J_per_m2": 0.91, "shortest_distance_across_A": 1.84, "interface_dipole_eV": -0.27, "alignment": "staggered (type II), with the lower conduction edge in WO₃ and the higher valence edge in AlGaN₂"}, "standard_errors": {"valence_offset_eV": 0.2, "conduction_offset_eV": 0.2, "interface_dipole_eV": 0.2}, "definitions": {"valence_offset_eV": "The film's valence edge less the substrate's.", "conduction_offset_eV": "The film's conduction edge less the substrate's.", "work_of_separation_J_per_m2": "The energy to part the interface into two relaxed slabs, with the film still strained.", "shortest_distance_across_A": "The shortest distance between an atom of the substrate and one of the film.", "interface_dipole_eV": "How far joining raises the film's levels against the substrate's, from where a common vacuum level puts them.", "standard_errors": "Rough allowances for tied endings, a field in a slab, charge in r²SCAN's bands or a semimetal's gap on the k-mesh. They aren't statistical, and leave out the method's own error."}, "search": ["the learned potential PET-MAD, with D3's dispersion, relaxed 32 placings of 2 pairs of endings, and has a work of separation of 1.04 J/m² for this one", "WO₃ ends, before relaxing and in one cell of its face, in O, WO₄ at 2.0 Å, W at 2.3 Å (the cut goes through a plane of O₂, and leaves it partly filled, with O)", "AlGaN₂ ends, before relaxing and in one cell of its face, in Al₂N₂, Ga₂N₂ at 1.6 Å", "AlGaN₂'s indices are on its ordered cell's axes, and its (100) is the (11-20) face of its parent wurtzite"], "other_endings": ["in the same DFT with AlGaN₂ ending in Ga₂N₂, Al₂N₂ at 1.6 Å, which ranks 0.28 J/m² behind: valence offset +1.41 eV, conduction offset +4.14 eV, dipole −0.13 eV and work of separation 0.62 J/m², with a bare ionisation energy of 7.01 eV for AlGaN₂ and Ga–O nearest across (its joined cell's furthest atom, of Ga, moved 0.29 Å; less sure, for a field in a slab and charge in r²SCAN's own bands)"], "bonding": "shortest distance across 1.84 Å (Al–O, the film's atom first); contacts within 1.17 times their covalent radii and 0.7 Å of both atoms' shortest: Al–O 3.6 per nm² at 1.84 Å", "structure": {"cell_A": [[5.302, 0.0, 0.0], [0.0, 5.302, 0.0], [0.0, 0.0, 56.0]], "symbols": "O W O O O O W O O W O O O O W O O W O O O O W O O W O O O O W O O W O O O O W O O W O O O O W O Ga Ga N N Al Al N N Ga Ga N N Al Al N N Ga Ga N N Al Al N N Ga Ga N N Al Al N N Ga Ga N N Al Al N N Ga Ga N N Al Al N N", "substrate_atoms": 48, "positions_from_the_learned_potential_A": [[5.3, 2.65, 6.91], [0.01, 2.65, 8.59], [3.95, 1.3, 8.87], [1.35, 1.3, 8.87], [1.35, 4.01, 8.86], [3.94, 4.0, 8.86], [2.66, 0.0, 9.29], [5.3, 2.66, 10.92], [2.65, 5.3, 11.0], [0.0, 2.65, 12.67], [3.98, 1.33, 12.93], [1.33, 1.33, 12.93], [1.33, 3.98, 12.93], [3.98, 3.98, 12.93], [2.65, 0.0, 13.19], [0.0, 2.65, 14.84], [2.65, 0.0, 14.94], [0.0, 2.65, 16.59], [3.98, 1.33, 16.85], [1.33, 1.33, 16.85], [1.33, 3.98, 16.85], [3.98, 3.98, 16.85], [2.65, 0.0, 17.11], [0.0, 2.65, 18.76], [2.65, 0.0, 18.86], [0.0, 2.65, 20.51], [3.98, 1.33, 20.77], [1.33, 1.33, 20.77], [1.33, 3.98, 20.77], [3.98, 3.98, 20.77], [2.65, 0.0, 21.03], [0.0, 2.65, 22.68], [2.65, 0.0, 22.78], [0.0, 2.65, 24.43], [3.98, 1.33, 24.69], [1.33, 1.33, 24.69], [1.33, 3.98, 24.69], [3.98, 3.98, 24.69], [2.64, 5.3, 24.93], [0.13, 2.7, 26.58], [2.58, 5.28, 26.72], [5.24, 2.65, 28.29], [3.96, 1.38, 28.49], [1.27, 1.32, 28.76], [1.34, 3.91, 28.88], [4.04, 4.01, 28.57], [2.57, 5.29, 28.83], [2.96, 0.13, 30.54], [1.48, 0.83, 48.92], [2.92, 3.49, 48.92], [1.28, 2.66, 49.09], [3.13, 0.0, 49.09], [0.41, 3.34, 47.59], [3.99, 0.69, 47.59], [0.41, 5.27, 47.57], [3.99, 2.62, 47.57], [1.31, 0.7, 45.97], [3.09, 3.36, 45.97], [1.26, 2.71, 45.99], [3.14, 0.06, 45.99], [0.43, 3.35, 44.42], [3.97, 0.7, 44.42], [0.41, 5.28, 44.42], [3.99, 2.63, 44.42], [1.3, 0.7, 42.86], [3.1, 3.36, 42.86], [1.27, 2.7, 42.86], [3.13, 0.06, 42.86], [0.43, 3.35, 41.29], [3.97, 0.7, 41.29], [0.41, 5.28, 41.29], [4.0, 2.64, 41.29], [1.3, 0.7, 39.72], [3.1, 3.36, 39.72], [1.27, 2.7, 39.72], [3.13, 0.06, 39.72], [0.43, 3.35, 38.15], [3.97, 0.7, 38.14], [0.41, 5.28, 38.14], [4.0, 2.64, 38.15], [1.31, 0.7, 36.57], [3.1, 3.36, 36.56], [1.28, 2.7, 36.59], [3.13, 0.06, 36.59], [0.44, 3.35, 35.03], [3.96, 0.69, 35.0], [0.4, 5.28, 35.03], [4.0, 2.63, 35.01], [1.29, 0.68, 33.39], [3.1, 3.34, 33.37], [1.3, 2.68, 33.46], [3.1, 0.04, 33.47], [0.27, 3.44, 32.12], [4.0, 0.72, 31.93], [0.34, 5.22, 31.95], [4.03, 2.55, 31.89]], "relaxed_positions_A": [[5.3, 2.65, 6.91], [0.01, 2.65, 8.59], [3.95, 1.3, 8.87], [1.35, 1.3, 8.87], [1.35, 4.01, 8.86], [3.94, 4.0, 8.86], [2.66, 0.0, 9.29], [5.3, 2.66, 10.92], [2.65, 5.3, 11.0], [0.0, 2.65, 12.67], [3.98, 1.33, 12.93], [1.33, 1.33, 12.93], [1.33, 3.98, 12.93], [3.98, 3.98, 12.93], [2.65, 0.0, 13.19], [0.0, 2.65, 14.84], [2.65, 0.0, 14.94], [0.0, 2.65, 16.59], [3.98, 1.33, 16.85], [1.33, 1.33, 16.85], [1.33, 3.98, 16.85], [3.98, 3.98, 16.85], [2.65, 0.0, 17.11], [0.0, 2.65, 18.76], [2.65, 0.0, 18.86], [0.0, 2.65, 20.51], [3.98, 1.33, 20.77], [1.33, 1.33, 20.77], [1.33, 3.98, 20.77], [3.98, 3.98, 20.77], [2.65, 0.0, 21.03], [0.0, 2.65, 22.68], [2.65, 0.0, 22.78], [0.0, 2.65, 24.43], [3.98, 1.33, 24.69], [1.33, 1.33, 24.69], [1.33, 3.98, 24.69], [3.98, 3.98, 24.69], [2.64, 5.3, 24.96], [0.12, 2.69, 26.6], [2.58, 5.29, 26.73], [5.24, 2.65, 28.31], [3.94, 1.39, 28.52], [1.25, 1.31, 28.77], [1.33, 3.91, 28.9], [4.03, 4.02, 28.58], [2.58, 5.29, 28.88], [2.94, 0.11, 30.58], [1.5, 0.82, 48.93], [2.94, 3.47, 48.93], [1.29, 2.64, 49.1], [3.14, -0.01, 49.1], [0.43, 3.33, 47.6], [4.01, 0.68, 47.6], [0.43, 5.26, 47.58], [4.01, 2.61, 47.58], [1.33, 0.69, 45.98], [3.11, 3.34, 45.98], [1.27, 2.69, 46.0], [3.16, 0.04, 46.0], [0.45, 3.33, 44.43], [3.99, 0.69, 44.43], [0.42, 5.27, 44.43], [4.01, 2.62, 44.43], [1.32, 0.69, 42.86], [3.11, 3.35, 42.87], [1.29, 2.69, 42.87], [3.15, 0.05, 42.86], [0.45, 3.34, 41.3], [3.99, 0.69, 41.29], [0.43, 5.26, 41.29], [4.01, 2.63, 41.3], [1.32, 0.69, 39.72], [3.11, 3.35, 39.72], [1.29, 2.69, 39.72], [3.15, 0.05, 39.72], [0.45, 3.34, 38.15], [3.99, 0.69, 38.15], [0.43, 5.26, 38.15], [4.01, 2.63, 38.15], [1.32, 0.69, 36.58], [3.12, 3.35, 36.57], [1.29, 2.69, 36.59], [3.15, 0.05, 36.59], [0.45, 3.33, 35.04], [3.98, 0.69, 35.02], [0.42, 5.27, 35.02], [4.01, 2.62, 35.0], [1.3, 0.68, 33.4], [3.11, 3.34, 33.38], [1.3, 2.68, 33.45], [3.13, 0.03, 33.47], [0.28, 3.44, 32.11], [4.01, 0.73, 31.95], [0.35, 5.22, 31.94], [4.04, 2.56, 31.86]], "largest_force_eV_per_A": 0.036}, "notes_on_the_results": {"warnings": ["The slab of WO₃ carries a field, by which its levels are put 0.18 eV lower at the interface than in its middle. The values are less sure for that.", "WO₃'s bare levels, and so the dipole, are those of its partly filled plane, and may be far from a real surface's. So may the line-up, where the crystals hardly bond.", "The slab of AlGaN₂ carries a field, by which its levels are put 0.13 eV higher at the interface than in its middle. The values are less sure for that.", "In r²SCAN's narrower gaps the two crystals' bands overlap, so charge that passes between them may make the offsets too small."]}, "run_times": ["structure search with the learned potential PET-MAD and D3 (96 atoms): 402 s on 16 vCPUs (Intel Xeon).", "r²SCAN+rVV10 potentials and edges of a bulk crystal in our DFT code, 2 runs (8 atoms): 5 to 8 s each on 16 vCPUs (AMD EPYC, Intel Xeon).", "HSE06 band edges of a bulk crystal in our DFT code, 2 runs (8 atoms): 5 to 7 s each on 16 vCPUs (AMD EPYC).", "r²SCAN+rVV10 relaxation of a slab in our DFT code, 5 runs (48 to 96 atoms): 44 to 552 s each on 16 vCPUs (AMD EPYC).", "r²SCAN+rVV10 single point of a slab in our DFT code, 5 runs (48 to 96 atoms): 17 to 74 s each on 16 vCPUs (AMD EPYC, Intel Xeon)."]}